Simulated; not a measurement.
{"series": "Pairs of Al on a site of Zr with a defect on a site of O in polar Hf0.5Zr0.5O2 with its cations ordered, at the charge -1", "what_changes": "the partner", "about": "These values are gathered from the members' own records, and the series may have further members that aren't given here. A pair of members is compared in the methods that have both. The methods disagree on it if two put it in opposite orders, each by more than any stated margin, and it's otherwise too close to tell if one is within that margin. Signs are counted likewise. A percentage is null where the mean size is within the margin. Agreement between methods doesn't show that they're right.", "quantities": [{"quantity": "the relaxation volume with the Fermi level tied to the valence band's edge, in Å³", "methods_and_checks": ["Plane-wave PAW DFT, from supercells' stresses, with each method on its own lattice. Against measurements, and as a share of their mean size, HSE06 missed the volumes of 12 dopants in Si, Ge, GaAs and diamond by 20% on average, the pressure shifts of 16 levels in Si, Ge, GaAs and InP by 19%, and the traceless dipoles of 6 defects in Si and diamond by 26%, with every clear sign right. Most of those levels' shifts are largely the band's own. No other host was checked, and so no oxide or nitride."], "members": [{"member": "F on a site of O", "HSE06": 0.2, "DD-r²SCAN": 0.0, "r²SCAN": -0.2}, {"member": "N on a site of O", "HSE06": -1.0, "DD-r²SCAN": -1.2, "r²SCAN": -1.3}, {"member": "a vacancy of O", "HSE06": -6.2, "DD-r²SCAN": -6.4, "r²SCAN": -6.5}], "agreement": {"margin": 0.7, "all methods": {"on_each_member's_sign": {"agree": 2, "disagree": 0, "too_close_to_tell": 1}, "on_each_pair's_order": {"agree": 3, "disagree": 0}}, "DD-r²SCAN against HSE06": {"on_each_member's_sign": {"agree": 2, "disagree": 0, "too_close_to_tell": 1}, "on_each_pair's_order": {"agree": 3, "disagree": 0}, "mean_difference": -0.2, "mean_absolute_difference_as_percent_of_the_mean_size": 8.1, "mean_absolute_difference_in_changes_between_members_as_percent_of_their_mean_size": 0.0}, "r²SCAN against HSE06": {"on_each_member's_sign": {"agree": 2, "disagree": 0, "too_close_to_tell": 1}, "on_each_pair's_order": {"agree": 3, "disagree": 0}, "mean_difference": -0.333, "mean_absolute_difference_as_percent_of_the_mean_size": 13.5, "mean_absolute_difference_in_changes_between_members_as_percent_of_their_mean_size": 1.6}}}]}